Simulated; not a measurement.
{"series": "Substitutional Hf at the 1/2⟨111⟩ edge dislocation in bcc elements", "what_changes": "the host", "about": "These values are gathered from the members' own records, and the series may have further members that aren't given here. A pair of members is compared in the methods that have both. The methods disagree on it if two put it in opposite orders, each by more than any stated margin, and it's otherwise too close to tell if one is within that margin. Signs are counted likewise. A percentage is null where the mean size is within the margin. Agreement between methods doesn't show that they're right.", "quantities": [{"quantity": "the binding energy at the best place found, in eV (positive for attraction)", "methods_and_checks": ["Plane-wave PAW DFT, on periodic arrays of dislocations 1 to 4 nm apart. PBEsol relaxed the structures, or RPBE those of Fe, Co and Ni, and the other methods are single points. This kind of calculation narrowly missed its check against measurements. r²SCAN gave 9 of 13 bindings within a factor of 1.5 (median error 18%), while H in Al, N in Fe, O in Ta and Ag in Al were 36 to 70% too weak. Differences between like cases had 13 of 16 signs right, but a median error of 53%, where 50% was allowed. That covers only the hosts Al, Fe, Ni, Cu, Ag, Ta and W."], "members": [{"member": "Nb", "PBEsol": 0.46, "r²SCAN": 0.45, "RPBE": 0.46}, {"member": "Mo", "PBEsol": 0.78, "r²SCAN": 0.83, "RPBE": 0.79}, {"member": "Ta", "PBEsol": 0.52, "r²SCAN": 0.52, "RPBE": 0.5}, {"member": "W", "PBEsol": 0.98, "r²SCAN": 1.15, "RPBE": 1.04}], "agreement": {"margin": 0.03, "all methods": {"on_each_member's_sign": {"agree": 4, "disagree": 0}, "on_each_pair's_order": {"agree": 6, "disagree": 0}}, "r²SCAN against PBEsol": {"on_each_member's_sign": {"agree": 4, "disagree": 0}, "on_each_pair's_order": {"agree": 6, "disagree": 0}, "mean_difference": 0.0525, "mean_absolute_difference_as_percent_of_the_mean_size": 8.4, "mean_absolute_difference_in_changes_between_members_as_percent_of_their_mean_size": 32.4}, "RPBE against PBEsol": {"on_each_member's_sign": {"agree": 4, "disagree": 0}, "on_each_pair's_order": {"agree": 6, "disagree": 0}, "mean_difference": 0.0125, "mean_absolute_difference_as_percent_of_the_mean_size": 3.3, "mean_absolute_difference_in_changes_between_members_as_percent_of_their_mean_size": 13.7}}}]}